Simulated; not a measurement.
{"material": "Fm-3m Na₂Te(111) on Fm-3m CaF₂(111)", "family": "junctions of semiconductors and insulators", "design": {"substrate": "CaF2", "film": "Na2Te", "fit": 1}, "method": "One abrupt interface between two stoichiometric slabs in vacuum, at 0 K, with the film strained to the substrate. Indices are on the axes of each space group's standard setting. Each crystal was relaxed beforehand in r²SCAN+rVV10 in VASP. The learned potential PET-MAD ranked its faces and endings, and with D3 chose the arrangement, and but for magnetic metals and some other magnets set the film's thinning and inner displacements and each slab's far face, which DFT holds as they are. r²SCAN+rVV10 in our DFT code (PAW, 480 eV, dipole correction) relaxed up to 6 Å on each side of the interface, and the same atoms of each slab alone, for up to three pairs of endings. The values are those of the pair with the highest work of separation less the cost of its two cuts, which is the potential's less what the bare slabs gain in DFT. Band edges are those of the unstrained bulk crystals in HSE06, plus any spin–orbit shift from r²SCAN in VASP, lined up by the atoms' potentials in each slab's middle, and followed to the interface along any field there.", "check_against_measurements": {"summary": "The valence offsets were compared with published measurements on 103 pairs, whatever face was measured, and the conduction offsets on 40, many of them derived from measured gaps. They were 0.91 and 0.93 eV off (root mean square). Half of the valence offsets were within 0.38 eV, but 19 missed by over 1 eV, and the worst by 3.9 eV. Sorted afterwards, those with a face that is said to be made neutral by a partly filled plane, or with a warning of a field, did no better than predicting no change, and those with a gap of over 6 eV were about 1.2 eV off. The work and the dipole are unchecked. About a fifth of the library was added after this comparison: most of its magnets, ordered alloys and semimetals, every crystal of over 24 atoms, and those with Pr, Nd or a noble gas.", "properties": {"valence offset": {"bar": "missed, with a mean error in a change of 0.92 eV, against a bar of 0.35 and 1.76 for predicting no change", "least_change_taken_as_resolved": "0.95 eV"}, "conduction offset": {"bar": "missed, with a mean error in a change of 0.70 eV, against a bar of 0.35 and 1.42 for predicting no change", "least_change_taken_as_resolved": "0.95 eV"}}}, "known_limit": "Our DFT code often warns that a k-mesh, which is shifted off Γ, lacks the crystal's symmetry. For 107 bulk crystals with that warning, the HSE06 gaps were within 0.1 eV of VASP's. Its effect on the slabs is untested.", "warnings": ["Nothing tests how far the two crystals would react in time, or whether this interface could be grown. Other faces, endings or oxygen contents can give very different values."], "substrate": {"formula": "CaF2", "space_group": "Fm-3m", "lattice_lengths_A": [5.427, 5.427, 5.427], "face": "(111)", "cells_in_the_ending": 1, "outer_planes_before_relaxing": "F, Ca at 0.8 Å, F at 1.6 Å", "on_the_relaxed_bare_face": "each element's outermost atom lies at a depth of 0.0 Å for F and 0.8 Å for Ca", "hse06_gap_eV": 9.49, "r2scan_rvv10_gap_without_spin_orbit_coupling_eV": 7.94, "spin_orbit_coupling_included": false, "bare_ionisation_energy_eV": 9.66, "bare_electron_affinity_eV": 0.16}, "film": {"formula": "Na2Te", "space_group": "Fm-3m", "lattice_lengths_A": [7.223, 7.223, 7.223], "face": "(111)", "cells_in_the_ending": 1, "outer_planes_before_relaxing": "Na, Te at 1.0 Å, Na at 2.1 Å", "on_the_relaxed_bare_face": "each element's outermost atom lies at a depth of 0.0 Å for Na and 0.9 Å for Te", "note": "The lattice lengths are the unstrained crystal's, and the bare levels the strained film's.", "hse06_gap_eV": 2.72, "r2scan_rvv10_gap_without_spin_orbit_coupling_eV": 2.66, "spin_orbit_coupling_included": true, "bare_ionisation_energy_eV": 4.32, "bare_electron_affinity_eV": 1.6}, "fit": "4 cells of Na₂Te(111) on 7 of CaF₂(111), with [1-10] along [2-31], in 89.3 Å² and 186 atoms; the film is strained by −0.6% and −0.6% in the plane and +0.5% along its normal", "values": {"valence_offset_eV": 5.35, "conduction_offset_eV": -1.43, "work_of_separation_J_per_m2": 0.25, "shortest_distance_across_A": 2.28, "interface_dipole_eV": 0.02, "alignment": "straddling (type I), with the lower conduction edge in Na₂Te and the higher valence edge in Na₂Te"}, "standard_errors": {}, "definitions": {"valence_offset_eV": "The film's valence edge less the substrate's.", "conduction_offset_eV": "The film's conduction edge less the substrate's.", "work_of_separation_J_per_m2": "The energy to part the interface into two relaxed slabs, with the film still strained.", "shortest_distance_across_A": "The shortest distance between an atom of the substrate and one of the film.", "interface_dipole_eV": "How far joining raises the film's levels against the substrate's, from where a common vacuum level puts them."}, "search": ["the learned potential PET-MAD, with D3's dispersion, relaxed 32 placings, and has a work of separation of 0.43 J/m² for this one", "CaF₂ ends, before relaxing and in one cell of its face, in F, Ca at 0.8 Å, F at 1.6 Å", "Na₂Te ends, before relaxing and in one cell of its face, in Na, Te at 1.0 Å, Na at 2.1 Å"], "other_endings": [], "bonding": "shortest distance across 2.28 Å (Na–F, the film's atom first); contacts within 1.17 times their covalent radii and 0.7 Å of both atoms' shortest: Na–F 4.5 per nm² at 2.28–2.57 Å", "structure": {"cell_A": [[-1.919, 9.97, 0.0], [-7.675, -6.647, 0.0], [0.0, 0.0, 51.2]], "symbols": "F Ca F F Ca F F Ca F F Ca F F Ca F F Ca F F Ca F F Ca F F Ca F F Ca F F Ca F F Ca F F Ca F F Ca F F Ca F F Ca F F Ca F F Ca F F Ca F F Ca F F Ca F F Ca F F Ca F F Ca F F Ca F F Ca F F Ca F F Ca F F Ca F F Ca F F Ca F F Ca F F Ca F F Ca F F Ca F F Ca F F Ca F F Ca F F Ca F F Ca F F Ca F F Ca F Na Te Na Na Te Na Na Te Na Na Te Na Na Te Na Na Te Na Na Te Na Na Te Na Na Te Na Na Te Na Na Te Na Na Te Na Na Te Na Na Te Na Na Te Na Na Te Na Na Te Na Na Te Na Na Te Na Na Te Na", "substrate_atoms": 126, "positions_from_the_learned_potential_A": [[-5.75, -3.32, 6.53], [-3.84, -2.22, 7.34], [-5.75, -1.11, 8.13], [-3.84, -2.22, 9.67], [-5.76, -1.11, 10.46], [-5.76, -3.32, 11.25], [-5.76, -1.11, 12.82], [-5.76, -3.32, 13.6], [-3.84, -2.22, 14.38], [-5.76, -3.32, 15.95], [-3.84, -2.22, 16.73], [-5.76, -1.11, 17.52], [-3.84, -2.21, 19.11], [-5.74, -1.09, 19.86], [-5.77, -3.3, 20.68], [-5.71, -1.03, 22.28], [-5.82, -3.33, 22.96], [-3.96, -2.25, 23.95], [-7.67, 0.0, 6.53], [-5.75, 1.11, 7.34], [-7.67, 2.22, 8.13], [-5.76, 1.11, 9.67], [-7.68, 2.21, 10.46], [-7.67, -0.0, 11.25], [-7.67, 2.22, 12.82], [-7.67, -0.0, 13.6], [-5.76, 1.11, 14.38], [-7.67, -0.0, 15.95], [-5.76, 1.11, 16.73], [-7.67, 2.22, 17.52], [-5.74, 1.11, 19.11], [-7.68, 2.21, 19.83], [-7.66, -0.0, 20.66], [-7.67, 2.2, 22.21], [-7.66, 0.01, 22.94], [-5.8, 1.29, 23.97], [-3.83, 0.0, 6.53], [-1.92, 1.11, 7.34], [-3.83, 2.22, 8.13], [-1.92, 1.11, 9.67], [-3.84, 2.21, 10.46], [-3.84, -0.0, 11.25], [-3.84, 2.22, 12.82], [-3.84, -0.0, 13.6], [-1.92, 1.11, 14.38], [-3.84, -0.0, 15.95], [-1.92, 1.11, 16.73], [-3.84, 2.22, 17.52], [-1.92, 1.1, 19.11], [-3.83, 2.19, 19.86], [-3.81, -0.01, 20.73], [-3.82, 2.17, 22.26], [-3.82, 0.03, 23.15], [-1.76, 1.13, 23.95], [-5.75, 3.33, 6.53], [-3.84, 4.43, 7.34], [-5.75, 5.54, 8.13], [-3.84, 4.43, 9.67], [-5.76, 5.54, 10.46], [-5.76, 3.32, 11.25], [-5.76, 5.54, 12.82], [-5.76, 3.32, 13.6], [-3.84, 4.43, 14.38], [-5.76, 3.32, 15.95], [-3.84, 4.43, 16.73], [-5.76, 5.54, 17.52], [-3.84, 4.43, 19.12], [-5.76, 5.56, 19.83], [-5.75, 3.33, 20.65], [-5.79, 5.57, 22.2], [-5.75, 3.38, 22.9], [-3.8, 4.39, 23.74], [-9.59, 3.33, 6.53], [-7.67, 4.43, 7.34], [-7.67, -4.43, 8.13], [-7.67, 4.43, 9.67], [-7.68, -4.43, 10.46], [-1.92, 9.97, 11.25], [-7.67, -4.43, 12.82], [0.0, 0.0, 13.6], [-7.67, 4.43, 14.38], [0.0, 0.0, 15.95], [-7.67, 4.43, 16.73], [-7.67, -4.43, 17.52], [-7.68, 4.43, 19.12], [-7.68, -4.44, 19.85], [-1.93, 9.93, 20.71], [-7.68, -4.48, 22.21], [-9.54, 3.26, 23.02], [-7.65, 4.42, 23.79], [-1.91, 3.33, 6.53], [-7.67, -2.22, 7.34], [-1.91, 5.54, 8.13], [-7.67, -2.22, 9.67], [-1.92, 5.54, 10.46], [-1.92, 3.32, 11.25], [-1.92, 5.54, 12.82], [-1.92, 3.32, 13.6], [-7.67, -2.22, 14.38], [-1.92, 3.32, 15.95], [-7.67, -2.22, 16.73], [-1.92, 5.54, 17.52], [-7.67, -2.21, 19.11], [-1.93, 5.54, 19.84], [-1.93, 3.31, 20.66], [-1.94, 5.55, 22.17], [-1.9, 3.33, 22.95], [-7.71, -2.16, 23.68], [-3.83, 6.65, 6.53], [-1.92, 7.75, 7.34], [-1.91, -1.11, 8.13], [-1.92, 7.75, 9.67], [-1.92, -1.11, 10.46], [-3.84, 6.64, 11.25], [-1.92, -1.11, 12.82], [-3.84, 6.65, 13.6], [-1.92, 7.75, 14.38], [-3.84, 6.65, 15.95], [-1.92, 7.75, 16.73], [-1.92, -1.11, 17.52], [-1.92, 7.75, 19.11], [-1.93, -1.11, 19.88], [-3.86, 6.67, 20.69], [-1.93, -1.12, 22.35], [-3.89, 6.61, 23.0], [-1.94, 7.53, 23.91], [-1.87, 5.98, 44.67], [-3.78, 8.19, 43.78], [-4.74, 5.43, 42.67], [-3.79, 8.19, 40.61], [-4.75, 5.42, 39.56], [-1.87, 5.98, 38.51], [-4.75, 5.42, 36.42], [-1.87, 5.98, 35.36], [-3.79, 8.19, 34.31], [-1.87, 5.98, 32.22], [-3.79, 8.19, 31.17], [-4.75, 5.41, 30.05], [-3.77, 8.15, 28.02], [-4.71, 5.37, 26.95], [-1.86, 6.1, 25.88], [-0.91, 0.99, 44.67], [-2.82, 3.21, 43.78], [-3.78, 0.44, 42.67], [-2.83, 3.2, 40.61], [-3.79, 0.44, 39.56], [-0.91, 0.99, 38.51], [-3.79, 0.44, 36.42], [-0.91, 0.99, 35.36], [-2.83, 3.21, 34.31], [-0.91, 0.99, 32.22], [-2.83, 3.21, 31.17], [-3.79, 0.43, 30.08], [-2.82, 3.22, 27.99], [-3.78, 0.39, 27.01], [-1.01, 1.09, 26.07], [-5.71, 2.66, 44.67], [-7.62, 4.87, 43.78], [-8.58, 2.11, 42.67], [-7.63, 4.87, 40.61], [-8.58, 2.1, 39.56], [-5.7, 2.65, 38.51], [-8.58, 2.1, 36.42], [-5.71, 2.65, 35.36], [-7.62, 4.87, 34.31], [-5.71, 2.65, 32.22], [-7.62, 4.87, 31.17], [-8.59, 2.12, 30.08], [-7.61, 4.89, 27.97], [-8.62, 2.17, 27.0], [-5.76, 2.43, 26.01], [-4.75, -2.33, 44.67], [-6.66, -0.11, 43.78], [-7.62, -2.88, 42.67], [-6.67, -0.12, 40.61], [-7.62, -2.89, 39.56], [-4.75, -2.33, 38.51], [-7.62, -2.88, 36.42], [-4.75, -2.33, 35.36], [-6.66, -0.12, 34.31], [-4.75, -2.33, 32.22], [-6.66, -0.12, 31.17], [-7.62, -2.89, 30.05], [-6.7, -0.11, 28.03], [-7.61, -2.84, 26.97], [-4.63, -2.35, 26.08]], "relaxed_positions_A": [[-5.75, -3.32, 6.53], [-3.84, -2.22, 7.34], [-5.75, -1.11, 8.13], [-3.84, -2.22, 9.67], [-5.76, -1.11, 10.46], [-5.76, -3.32, 11.25], [-5.76, -1.11, 12.82], [-5.76, -3.32, 13.6], [-3.84, -2.22, 14.38], [-5.76, -3.32, 15.95], [-3.84, -2.22, 16.73], [-5.76, -1.11, 17.52], [-3.84, -2.21, 19.07], [-5.73, -1.09, 19.88], [-5.77, -3.3, 20.65], [-5.68, -1.01, 22.24], [-5.81, -3.34, 22.95], [-3.96, -2.24, 23.9], [-7.67, 0.0, 6.53], [-5.75, 1.11, 7.34], [-7.67, 2.22, 8.13], [-5.76, 1.11, 9.67], [-7.68, 2.21, 10.46], [-7.67, -0.0, 11.25], [-7.67, 2.22, 12.82], [-7.67, 0.0, 13.6], [-5.76, 1.11, 14.38], [-7.67, 0.0, 15.95], [-5.76, 1.11, 16.73], [-7.67, 2.22, 17.52], [-5.75, 1.11, 19.08], [-7.68, 2.21, 19.84], [-7.66, -0.0, 20.63], [-7.68, 2.19, 22.17], [-7.65, 0.02, 22.94], [-5.8, 1.29, 23.9], [-3.83, 0.0, 6.53], [-1.92, 1.11, 7.34], [-3.83, 2.22, 8.13], [-1.92, 1.11, 9.67], [-3.84, 2.21, 10.46], [-3.84, -0.0, 11.25], [-3.84, 2.22, 12.82], [-3.84, 0.0, 13.6], [-1.92, 1.11, 14.38], [-3.84, 0.0, 15.95], [-1.92, 1.11, 16.73], [-3.84, 2.22, 17.52], [-1.91, 1.1, 19.08], [-3.82, 2.19, 19.87], [-3.81, -0.01, 20.66], [-3.81, 2.14, 22.22], [-3.82, 0.04, 23.18], [-1.76, 1.12, 23.91], [-5.75, 3.33, 6.53], [-3.84, 4.43, 7.34], [-5.75, 5.54, 8.13], [-3.84, 4.43, 9.67], [-5.76, 5.54, 10.46], [-5.76, 3.32, 11.25], [-5.76, 5.54, 12.82], [-5.76, 3.32, 13.6], [-3.84, 4.43, 14.38], [-5.76, 3.32, 15.95], [-3.84, 4.43, 16.73], [-5.76, 5.54, 17.52], [-3.84, 4.43, 19.08], [-5.76, 5.56, 19.84], [-5.74, 3.32, 20.63], [-5.78, 5.58, 22.16], [-5.75, 3.38, 22.89], [-3.81, 4.39, 23.62], [-9.59, 3.33, 6.53], [-7.67, 4.43, 7.34], [-7.67, -4.43, 8.13], [-7.67, 4.43, 9.67], [-7.68, -4.43, 10.46], [-1.92, 9.97, 11.25], [-7.67, -4.43, 12.82], [0.0, 0.0, 13.6], [-7.67, 4.43, 14.38], [0.0, 0.0, 15.95], [-7.67, 4.43, 16.73], [-7.67, -4.43, 17.52], [-7.68, 4.43, 19.09], [-7.68, -4.44, 19.86], [-1.93, 9.93, 20.67], [-7.68, -4.5, 22.17], [-9.54, 3.25, 23.01], [-7.66, 4.42, 23.7], [-1.91, 3.33, 6.53], [-7.67, -2.22, 7.34], [-1.91, 5.54, 8.13], [-7.67, -2.22, 9.67], [-1.92, 5.54, 10.46], [-1.92, 3.32, 11.25], [-1.92, 5.54, 12.82], [-1.92, 3.32, 13.6], [-7.67, -2.22, 14.38], [-1.92, 3.32, 15.95], [-7.67, -2.22, 16.73], [-1.92, 5.54, 17.52], [-7.67, -2.22, 19.08], [-1.92, 5.54, 19.86], [-1.92, 3.31, 20.64], [-1.94, 5.56, 22.14], [-1.9, 3.32, 22.95], [-7.69, -2.17, 23.54], [-3.83, 6.65, 6.53], [-1.92, 7.75, 7.34], [-1.91, -1.11, 8.13], [-1.92, 7.75, 9.67], [-1.92, -1.11, 10.46], [-3.84, 6.64, 11.25], [-1.92, -1.11, 12.82], [-3.84, 6.65, 13.6], [-1.92, 7.75, 14.38], [-3.84, 6.65, 15.95], [-1.92, 7.75, 16.73], [-1.92, -1.11, 17.52], [-1.92, 7.75, 19.08], [-1.93, -1.11, 19.89], [-3.86, 6.67, 20.65], [-1.95, -1.11, 22.31], [-3.89, 6.61, 23.0], [-1.94, 7.55, 23.83], [-1.87, 5.99, 44.67], [-3.79, 8.21, 43.78], [-4.75, 5.44, 42.68], [-3.8, 8.2, 40.62], [-4.75, 5.43, 39.56], [-1.87, 5.99, 38.51], [-4.75, 5.44, 36.42], [-1.87, 5.99, 35.37], [-3.79, 8.2, 34.32], [-1.87, 5.99, 32.23], [-3.79, 8.2, 31.18], [-4.76, 5.43, 30.08], [-3.78, 8.17, 28.07], [-4.73, 5.37, 26.9], [-1.88, 6.14, 25.97], [-0.91, 1.01, 44.67], [-2.83, 3.22, 43.78], [-3.79, 0.46, 42.68], [-2.84, 3.22, 40.62], [-3.79, 0.45, 39.56], [-0.91, 1.0, 38.51], [-3.79, 0.45, 36.42], [-0.91, 1.0, 35.37], [-2.83, 3.22, 34.32], [-0.91, 1.0, 32.23], [-2.83, 3.22, 31.18], [-3.79, 0.44, 30.12], [-2.83, 3.23, 28.04], [-3.8, 0.4, 26.99], [-1.03, 1.09, 26.08], [-5.71, 2.67, 44.67], [-7.63, 4.88, 43.78], [-8.58, 2.12, 42.68], [-7.64, 4.88, 40.62], [-8.59, 2.11, 39.56], [-5.71, 2.67, 38.51], [-8.59, 2.11, 36.42], [-5.71, 2.67, 35.37], [-7.63, 4.88, 34.32], [-5.71, 2.67, 32.23], [-7.63, 4.88, 31.18], [-8.59, 2.13, 30.11], [-7.62, 4.91, 28.01], [-8.63, 2.2, 26.98], [-5.77, 2.45, 26.04], [-4.75, -2.32, 44.67], [-6.67, -0.1, 43.78], [-7.62, -2.87, 42.68], [-6.68, -0.11, 40.62], [-7.63, -2.87, 39.56], [-4.75, -2.32, 38.51], [-7.63, -2.87, 36.42], [-4.75, -2.32, 35.37], [-6.67, -0.1, 34.32], [-4.75, -2.32, 32.23], [-6.67, -0.1, 31.18], [-7.63, -2.88, 30.08], [-6.71, -0.1, 28.07], [-7.62, -2.82, 26.9], [-4.63, -2.35, 26.08]], "largest_force_eV_per_A": 0.023}, "run_times": ["structure search with the learned potential PET-MAD and D3 (186 atoms): 246 s on 16 vCPUs (AMD EPYC).", "r²SCAN+rVV10 potentials and edges of a bulk crystal in our DFT code, 2 runs (3 atoms): 5 to 9 s each on 16 vCPUs (AMD EPYC, Intel Xeon).", "HSE06 band edges of a bulk crystal in our DFT code, 2 runs (3 atoms): 5 to 6 s each on 16 vCPUs (AMD EPYC, Intel Xeon).", "r²SCAN+rVV10 relaxation of a slab in our DFT code, 3 runs (60 to 186 atoms): 27 to 807 s each on 16 vCPUs (AMD EPYC, Intel Xeon).", "r²SCAN+rVV10 single point of a slab in our DFT code (186 atoms): 212 s on 60 vCPUs (AMD EPYC).", "r²SCAN+rVV10 single point of a slab in our DFT code, 2 runs (60 to 126 atoms): 55 to 243 s each on 16 vCPUs (AMD EPYC)."]}